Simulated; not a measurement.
{"reaction": "Sc(Me-amd)Cp2 + Al(CH3)3 → Sc(Me-amd)(CH3)Cp + Al(CH3)2Cp", "what": "Exchange of ligands in the gas: Cp on Sc changes places with CH3 on the Al of Al(CH3)3.", "abbreviations": {"Me-amd": "N,N'-dimethylacetamidinate, C4H9N2", "Cp": "cyclopentadienyl, C5H5"}, "about": "One reaction of two uncharged molecules in the gas. The first is a precursor for atomic layer or chemical vapour deposition, a fragment of one or the product of its earlier exchanges, and the other a co-reactant, etchant, by-product or radical that it may meet. Such reactions run where doses overlap, and are only analogues of those on a surface. The reaction was listed by rule, so the same pair may react faster in another way, and its molecules may never have been made. Each is taken as a monomer, though some, such as BH3 and many of Al's, dimerise. Formulas show which atoms are joined, and no multiple bonds.", "method": {"program": "PySCF 2.15.1, in Gaussian basis sets with density fitting. Elements beyond Kr have scalar-relativistic core potentials, and lighter ones no relativity.", "search": "The learned potential OrbMol-v2 searched each molecule's shapes, conformers and spins. It sought the path from random guesses with the bonds half made, and by drawing the free molecules together, and followed each saddle down on both sides. Isomers of one complex are taken to interconvert freely.", "structures": "The lowest few forms of each molecule and the lowest path's saddles were relaxed in ωB97X-D3(BJ), in def2-TZVP with def2-SVP on C and H. So were that path's intermediates, and the reactants' complex and the deepest one where the potential binds them by over 34 kJ/mol, in one whole spin. That functional also gave the harmonic vibrations (by finite differences), the dipoles, the Mayer bond orders and the Hirshfeld charges, whose free atoms are spherical, spin-restricted Hartree–Fock ones.", "energies": "Single points on those structures in def2-TZVPD, with no counterpoise correction. ωB97M-V is the main method, and each molecule has the spin that is lowest in it. Open shells are unrestricted, and so is a singlet saddle, pair's complex or molecule with a partly filled d shell, where ωB97X-D3(BJ) finds that lower. Those states were tested for stability only in that functional, from which the others start. The d⁰ molecules of Cr, Ru and Os were tested too, unless a doubt says otherwise, but are taken as open shells only where all four functionals prefer that by 8 kJ/mol or more, since exact exchange favours it. Other singlet molecules are restricted and untested. r²SCAN has no exact exchange, and usually puts barriers too low. Spin–orbit coupling is left out, but for the levels of free O, OH and halogen atoms, which are from separate first-order PBE0 runs in our DFT code.", "thermal_terms": "Ideal gases at 1 bar, of rigid rotors with unscaled harmonic vibrations, each in one conformer. The entropy of modes under about 100 cm⁻¹ is damped by Grimme's formula. All the methods share these terms.", "rates": "Transition-state theory from the free reactants over each saddle, with Eckart's tunnelling. That is in series with their meeting, as hard spheres 5 Å across, and with the products' parting, by detailed balance with such a meeting (or for a single product, with its falling apart at kT/h). They're forward rates, in the limit of high pressure, with any complex in a steady state. An error of 10 kJ/mol changes one eightfold at 300 °C. The shared entropies' error can be tenfold too, and isn't in the spread."}, "known_errors": ["Against measurements on small molecules, ωB97M-V missed three of our five marks. Its reaction enthalpies are off by 7 kJ/mol on average (8%) in 27 cases with no transition metal, which passed, and by 20 (24%) in 14 with one, which missed. Its 16 rates of abstraction are off threefold on average, which passed. Its 12 other rates are off twentyfold, and their changes between like cases by 106%, which missed. The worst are its only two of transition metals: Ti(NMe2)4 with NH3 is ten million times too slow, for no known reason, and Fe(CO)4 with H2, which changes spin, 20,000 times too fast. Its 20 activation energies are off by 7 kJ/mol (42%), which missed. In that order CCSD(T), which lacks that Ti case, is off by 6%, 16%, elevenfold, eightfold and 21%. Four more cases have no calculated rate. Nearly all the rates are of silanes and germanes, and none is of Mo, W, Ru, Rh or Ir, nor of an exchange between centres, a silylation, an addition to an oxo or a transfer of O.", "In 47 random cases with a rate, most of them small, a separate search from other random starts gave one over ten times higher in 1 (2%), by 300,000 times, and over ten times lower in 2.", "DFT refines only the potential's lowest saddle for a stage, unless that fails. "], "molecules": {"Sc(Me-amd)Cp2": {"spin": "singlet", "reacting_bonds": ["Sc–C 2.47 Å, order 0.37; summed over that group's 5 donor atoms, 1.74"], "charges_e": ["Sc +0.42"], "dipole_D": 2.59, "symmetry_number": 1}, "Al(CH3)3": {"spin": "singlet", "reacting_bonds": ["Al–C 1.96 Å, order 1.05"], "dipole_D": 0.01, "symmetry_number": 6}, "Sc(Me-amd)(CH3)Cp": {"spin": "singlet", "reacting_bonds": ["Sc–C 2.20 Å, order 1.04"], "charges_e": ["Sc +0.51"], "dipole_D": 4.12, "symmetry_number": 1}, "Al(CH3)2Cp": {"spin": "singlet", "reacting_bonds": ["Al–C 2.26 Å, order 0.42; summed over that group's 5 donor atoms, 1.88"], "charges_e": ["Al +0.50"], "dipole_D": 0.93, "symmetry_number": 1}}, "reaction_enthalpy_at_298_K_kJ_mol": {"ωB97M-V": 125.1, "PW6B95-D3(BJ)": 125.1, "PBE0-D3(BJ)": 122.1, "r²SCAN-D4": 125.0, "range": "3.0 kJ/mol, 2% of their mean size", "signs": "agree"}, "of_which_zero_point_kJ_mol": -3.2, "reaction_entropy_at_298_K_J_mol_K": 20.1, "ωB97M-V_reaction_free_energy_at_1_bar_kJ_mol": {"100 °C": 117.4, "200 °C": 115.0, "300 °C": 112.5, "400 °C": 109.9}, "paths": [{"whole_spin": "singlet", "tries": 92, "path": "The lowest found. A lower one may exist.", "stages": [{"saddle_between": "the reactants' complex and an intermediate with both the old and the new bonds, by descents on the potential, whose saddle is like this one", "imaginary_mode_cm-1": "70i", "enthalpy_over_the_free_reactants_at_298_K_kJ_mol": {"ωB97M-V": 18.5, "PW6B95-D3(BJ)": 11.7, "PBE0-D3(BJ)": 16.3, "r²SCAN-D4": 13.0, "range": "6.8 kJ/mol, 46% of their mean size", "signs": "agree"}, "of_which_zero_point_kJ_mol": 9.3, "entropy_at_298_K_J_mol_K": -219.5, "parting": ["Sc–C 2.48 Å, order 0.37; summed over that group's 5 donor atoms, 1.04", "Al–C 2.01 Å, order 0.82"], "forming": ["Sc–C 2.62 Å, order 0.36", "Al–C 2.22 Å, order 0.40; summed over that group's 5 donor atoms, 0.50"], "charge_on_the_first_reactants_atoms_e": 0.17, "structure_Å": "Sc 0.00 0.00 0.00; C -0.43 1.85 -2.90; H -1.23 2.59 -3.08; H -0.19 1.37 -3.87; H 0.47 2.42 -2.60; N -0.75 0.90 -1.87; C -1.87 0.20 -1.84; C -2.97 0.29 -2.87; H -3.92 0.56 -2.38; H -3.12 -0.69 -3.34; H -2.75 1.03 -3.65; N -1.93 -0.62 -0.80; C -3.11 -1.40 -0.53; H -2.90 -2.13 0.26; H -3.96 -0.78 -0.19; H -3.45 -1.98 -1.41; C 2.15 0.18 -1.22; H 2.12 1.23 -1.53; C 1.64 -0.91 -1.93; H 1.15 -0.87 -2.91; C 1.92 -2.09 -1.19; H 1.98 -3.08 -1.65; C 2.63 -1.70 0.00; H 2.99 -2.38 0.77; C 2.74 -0.31 -0.01; H 3.22 0.29 0.77; C 0.91 2.01 1.12; H 1.89 2.39 0.82; C 0.66 1.05 2.14; H 1.41 0.56 2.76; C -0.74 0.87 2.22; H -1.25 0.21 2.92; C -1.35 1.68 1.24; H -2.42 1.73 1.03; C -0.33 2.40 0.57; H -0.47 3.10 -0.24; Al 0.26 -3.22 -0.22; C -0.93 -3.65 -1.73; H -0.43 -4.39 -2.38; H -1.88 -4.10 -1.40; H -1.17 -2.78 -2.36; C 1.25 -4.76 0.53; H 1.85 -4.51 1.42; H 1.93 -5.23 -0.20; H 0.54 -5.54 0.84; C -0.41 -2.19 1.37; H -1.17 -1.41 1.44; H -0.96 -3.07 1.76; H 0.37 -1.99 2.12"}, {"no_saddle_in_DFT": "On the potential the free products can fall together into an intermediate with both the old and the new bonds with no barrier. ωB97X-D3(BJ) single points at 24 places on that approach, from +9 to -131 kJ/mol over those molecules in their lowest spins, rise by 6 kJ/mol, so there may be a barrier of up to about that, but a search from their top found no saddle of this reaction."}], "lowest_complexes_found": [{"what": "the reactants' complex", "enthalpy_over_the_free_reactants_at_298_K_kJ_mol": {"ωB97M-V": -79.3, "PW6B95-D3(BJ)": -77.8, "PBE0-D3(BJ)": -70.0, "r²SCAN-D4": -69.0, "range": "10.3 kJ/mol, 14% of their mean size", "signs": "agree"}, "entropy_at_298_K_J_mol_K": -225.6, "parting": ["Sc–C 2.45 Å, order 0.40; summed over that group's 5 donor atoms, 1.96", "Al–C 1.99 Å, order 1.07"], "forming": ["Sc–C 4.27 Å, order 0.00", "Al–C 3.42 Å, order 0.00"], "other_bonds_between_the_two": ["N–Al 2.08 Å, order 0.38"], "charge_on_the_first_reactants_atoms_e": 0.34}, {"what": "an intermediate with both the old and the new bonds", "enthalpy_over_the_free_reactants_at_298_K_kJ_mol": {"ωB97M-V": 11.8, "PW6B95-D3(BJ)": 9.2, "PBE0-D3(BJ)": 7.7, "r²SCAN-D4": 7.3, "range": "4.5 kJ/mol, 50% of their mean size", "signs": "agree"}, "entropy_at_298_K_J_mol_K": -209.9, "parting": ["Sc–C 2.47 Å, order 0.40; summed over that group's 5 donor atoms, 0.63", "Al–C 2.04 Å, order 0.76"], "forming": ["Sc–C 2.43 Å, order 0.46", "Al–C 2.18 Å, order 0.48; summed over that group's 5 donor atoms, 0.75"], "charge_on_the_first_reactants_atoms_e": 0.16}]}], "rates": {"°C": [100, 200, 300, 400], "log10_rate_constant_cm3_per_molecule_and_s": {"ωB97M-V": [-26.0, -22.2, -19.8, -18.5], "PW6B95-D3(BJ)": [-26.0, -22.2, -19.8, -18.2], "PBE0-D3(BJ)": [-25.6, -21.9, -19.5, -18.3], "r²SCAN-D4": [-26.0, -22.2, -19.8, -18.3], "range": [0.4, 0.3, 0.3, 0.3]}, "ωB97M-V_log10_chance_per_collision": [-16.5, -12.8, -10.4, -9.1], "ωB97M-V_limited_at_300_°C_by": "the products' parting, so this is only a ceiling, and the need to line up can make the real rate far lower", "ωB97M-V_tunnelling_factor_at_the_highest_saddle": [1.0, 1.0, 1.0, 1.0]}, "doubts": ["Some of these results are doubtful; see the notes after them."], "notes_on_the_results": {"doubts": ["A stage of the singlet path has no saddle in DFT, and its rate takes that stage to be no bottleneck."]}, "run_times": ["search over shapes, conformers and spins, with the learned potential OrbMol-v2, 2 runs (30 to 36 atoms): 162 to 373 s each on 16 vCPUs (AMD EPYC).", "ωB97X-D3(BJ) relaxations and vibrations, and single points in four functionals, in PySCF, 2 runs (30 to 36 atoms): 3,144 to 10,709 s each on 16 vCPUs (AMD EPYC).", "search over shapes, conformers and spins, with the learned potential OrbMol-v2, 2 runs (13 to 19 atoms): 26 to 73 s each on 4 vCPUs (AMD EPYC).", "ωB97X-D3(BJ) relaxations and vibrations, and single points in four functionals, in PySCF (13 atoms): 320 s on 4 vCPUs (AMD EPYC).", "ωB97X-D3(BJ) relaxations and vibrations, and single points in four functionals, in PySCF (19 atoms): 802 s on 8 vCPUs (AMD EPYC).", "search for a reaction's path, with the learned potential OrbMol-v2 (49 atoms): 5,174 s on 16 vCPUs (AMD EPYC).", "ωB97X-D3(BJ) saddle search and vibrations, and single points in four functionals, in PySCF (49 atoms): 18,634 s on 32 vCPUs (Intel Xeon).", "single points along a path in PySCF, with no result as it passed its time limit: 60,004 s on 32 vCPUs (Intel Xeon).", "ωB97X-D3(BJ) single points along a path, and a saddle search from its top, in PySCF (49 atoms): 50,202 s on 60 vCPUs (Intel Xeon).", "ωB97X-D3(BJ) relaxation of a complex, its vibrations, and single points in four functionals, in PySCF, 2 runs (49 atoms): 18,446 to 27,317 s each on 32 vCPUs (AMD EPYC)."]}